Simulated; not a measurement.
{"material": "P-4m2 AlInAs₂(112) [zincblende (110)] on I23 Bi₁₂GeO₂₀(110)", "family": "junctions of semiconductors and insulators", "design": {"substrate": "Bi12GeO20", "film": "AlInAs2", "fit": 1}, "method": "One abrupt interface between two stoichiometric slabs in vacuum, at 0 K, with the film strained to the substrate. Indices are on the axes of each space group's standard setting. Each crystal was relaxed beforehand in r²SCAN+rVV10 in VASP. The learned potential PET-MAD ranked its faces and endings, and with D3 chose the arrangement, and but for magnetic metals and some other magnets set the film's thinning and inner displacements and each slab's far face, which DFT holds as they are. r²SCAN+rVV10 in our DFT code (PAW, 480 eV, dipole correction) relaxed up to 6 Å on each side of the interface, and the same atoms of each slab alone, for up to three pairs of endings. The values are those of the pair with the highest work of separation less the cost of its two cuts, which is the potential's less what the bare slabs gain in DFT. Band edges are those of the unstrained bulk crystals in HSE06, plus any spin–orbit shift, lined up by the atoms' potentials in each slab's middle, and followed to the interface along any field there. The spin–orbit shifts of Bi₁₂GeO₂₀ are HSE06's own, on that build. They're how far the whole zone's edges move, against the mean potential, when the coupling is turned on. The spin–orbit shifts of AlInAs₂ are from r²SCAN in VASP.", "check_against_measurements": {"summary": "The valence offsets were compared with published measurements on 103 pairs, whatever face was measured, and the conduction offsets on 40, many of them derived from measured gaps. They were 0.91 and 0.93 eV off (root mean square). Half of the valence offsets were within 0.38 eV, but 19 missed by over 1 eV, and the worst by 3.9 eV. Sorted afterwards, those with a face that is said to be made neutral by a partly filled plane, or with a warning of a field, did no better than predicting no change, and those with a gap of over 6 eV were about 1.2 eV off. The work and the dipole are unchecked. About a fifth of the library was added after this comparison: most of its magnets, ordered alloys and semimetals, every crystal of over 24 atoms, and those with Pr, Nd or a noble gas.", "properties": {"valence offset": {"bar": "missed, with a mean error in a change of 0.92 eV, against a bar of 0.35 and 1.76 for predicting no change", "least_change_taken_as_resolved": "0.95 eV"}, "conduction offset": {"bar": "missed, with a mean error in a change of 0.70 eV, against a bar of 0.35 and 1.42 for predicting no change", "least_change_taken_as_resolved": "0.95 eV"}}}, "warnings": ["Only those faces of Bi₁₂GeO₂₀ that have small cells were tried, so it may have one of lower energy.", "AlInAs₂ is a small ordered cell, which stands for a crystal whose mixed atoms are usually disordered. Its gap and band edges may differ from a random one's by a few tenths of an eV.", "Nothing tests how far the two crystals would react in time, or whether this interface could be grown. Other faces, endings or oxygen contents can give very different values."], "caution": "Some of these results are doubtful; see the notes after them.", "substrate": {"formula": "Bi12GeO20", "space_group": "I23", "lattice_lengths_A": [10.113, 10.113, 10.113], "face": "(110)", "cells_in_the_ending": 1, "outer_planes_before_relaxing": "Bi, O₄ at 0.9 Å, Bi₂ at 1.3 Å, O₂ at 1.8 Å (the cut goes through a plane of Bi₂, and leaves it partly filled, with Bi)", "on_the_relaxed_bare_face": "each element's outermost atom lies at a depth of 0.0 Å for Bi, 0.3 Å for O and 3.3 Å for Ge", "hse06_gap_eV": 3.22, "r2scan_rvv10_gap_without_spin_orbit_coupling_eV": 2.82, "spin_orbit_coupling_included": true, "bare_ionisation_energy_eV": 6.24, "bare_electron_affinity_eV": 3.02}, "film": {"formula": "AlInAs2", "space_group": "P-4m2", "lattice_lengths_A": [4.14, 4.14, 5.898], "face": "(112)", "cells_in_the_ending": 1, "outer_planes_before_relaxing": "AlInAs₂, AlInAs₂ at 2.2 Å", "on_the_relaxed_bare_face": "each element's outermost atom lies at a depth of 0.0 Å for As, 0.8 Å for In and 0.8 Å for Al", "note": "The lattice lengths are the unstrained crystal's, and the bare levels the strained film's.", "hse06_gap_eV": 1.4, "r2scan_rvv10_gap_without_spin_orbit_coupling_eV": 1.22, "spin_orbit_coupling_included": true, "bare_ionisation_energy_eV": 5.33, "bare_electron_affinity_eV": 3.93}, "fit": "3 cells of AlInAs₂(112) on 2 of Bi₁₂GeO₂₀(110), with [20-1] along [001], in 144.6 Å² and 330 atoms; the film is strained by −0.3% and −0.6% in the plane and +0.4% along its normal", "values": {"valence_offset_eV": 2.21, "conduction_offset_eV": 0.39, "work_of_separation_J_per_m2": 0.76, "shortest_distance_across_A": 1.76, "interface_dipole_eV": 1.29, "alignment": "staggered (type II), with the lower conduction edge in Bi₁₂GeO₂₀ and the higher valence edge in AlInAs₂"}, "standard_errors": {}, "definitions": {"valence_offset_eV": "The film's valence edge less the substrate's.", "conduction_offset_eV": "The film's conduction edge less the substrate's.", "work_of_separation_J_per_m2": "The energy to part the interface into two relaxed slabs, with the film still strained.", "shortest_distance_across_A": "The shortest distance between an atom of the substrate and one of the film.", "interface_dipole_eV": "How far joining raises the film's levels against the substrate's, from where a common vacuum level puts them."}, "search": ["the learned potential PET-MAD, with D3's dispersion, relaxed 32 placings, and has a work of separation of 0.77 J/m² for this one", "Bi₁₂GeO₂₀ ends, before relaxing and in one cell of its face, in Bi, O₄ at 0.9 Å, Bi₂ at 1.3 Å, O₂ at 1.8 Å (the cut goes through a plane of Bi₂, and leaves it partly filled, with Bi)", "AlInAs₂ ends, before relaxing and in one cell of its face, in AlInAs₂, AlInAs₂ at 2.2 Å", "AlInAs₂'s indices are on its ordered cell's axes, and its (112) is the (110) face of its parent zincblende"], "other_endings": [], "bonding": "shortest distance across 1.76 Å (Al–O, the film's atom first); contacts within 1.17 times their covalent radii and 0.7 Å of both atoms' shortest: Al–O 2.1 per nm² at 1.76–1.83 Å, In–O 1.4 per nm² at 2.19–2.21 Å, As–Bi 2.1 per nm² at 2.82–3.09 Å, Al–Bi 0.7 per nm² at 2.96 Å", "structure": {"cell_A": [[5.839, 8.257, 0.0], [-11.677, 8.257, 0.0], [0.0, 0.0, 57.6]], "symbols": "Bi O O O O Bi Bi O O O Bi Bi Bi O Ge O O O O O Bi Bi Bi O O O Bi Bi O O O O Bi Bi O O O O Bi Bi O O O Bi Bi Bi O Ge O O O O O Bi Bi Bi O O O Bi Bi O O O O Bi Bi O O O O Bi Bi O O O Bi Bi Bi O Ge O O O O O Bi Bi Bi O O O Bi Bi O O O O Bi Bi O O O O Bi Bi O O O Bi Bi Bi O Ge O O O O O Bi Bi Bi O O O Bi Bi O O O O Bi Bi O O O O Bi Bi O O O Bi Bi Bi O Ge O O O O O Bi Bi Bi O O O Bi Bi O O O O Bi Bi O O O O Bi Bi O O O Bi Bi Bi O Ge O O O O O Bi Bi Bi O O O Bi Bi O O O O Bi As In Al As As In Al As As In Al As As In Al As As In Al As As In Al As As In Al As As In Al As As In Al As As In Al As As In Al As As In Al As As In Al As As In Al As As In Al As As In Al As As In Al As As In Al As As In Al As As In Al As As In Al As As In Al As As In Al As As In Al As As In Al As As In Al As As In Al As As In Al As As In Al As As In Al As As In Al As As In Al As As In Al As", "substrate_atoms": 198, "positions_from_the_learned_potential_A": [[-7.69, 12.15, 6.87], [-7.1, 14.34, 7.18], [2.21, 4.74, 7.48], [-1.0, 3.81, 7.57], [2.11, 8.01, 7.71], [-5.06, 13.93, 8.01], [-8.72, 8.46, 8.07], [-8.19, 10.46, 8.22], [-6.43, 12.4, 8.66], [-10.96, 9.15, 8.83], [2.96, 6.45, 8.7], [0.62, 3.51, 8.81], [-5.6, 10.36, 9.17], [0.5, 5.67, 9.34], [-11.63, 8.31, 10.2], [-4.63, 8.33, 10.23], [-2.38, 6.57, 10.1], [-8.31, 8.29, 10.17], [-1.13, 3.2, 10.27], [-6.59, 10.64, 11.04], [0.08, 6.32, 11.26], [-8.7, 10.12, 11.35], [-6.79, 13.19, 11.59], [-11.04, 9.0, 11.71], [2.17, 6.31, 11.87], [0.75, 4.04, 12.1], [-0.93, 2.83, 12.39], [3.04, 8.07, 12.61], [-5.07, 12.91, 12.75], [-8.16, 8.83, 12.93], [-7.99, 11.99, 12.98], [-6.98, 14.9, 13.02], [-2.16, 7.54, 13.75], [1.99, 4.6, 13.83], [1.78, 2.51, 14.57], [-3.55, 8.85, 14.61], [2.29, 7.63, 14.66], [-0.74, 3.65, 14.83], [-8.0, 9.68, 14.98], [-5.78, 12.45, 15.19], [-5.24, 14.44, 15.51], [-9.38, 8.29, 15.69], [-8.17, 13.22, 15.92], [0.12, 2.15, 16.01], [3.67, 7.55, 16.22], [0.12, 6.29, 16.34], [-5.24, 9.75, 16.51], [-8.76, 12.39, 17.37], [1.15, 4.13, 17.37], [-8.17, 10.71, 17.37], [-5.33, 12.39, 17.37], [1.78, 7.36, 17.37], [-0.74, 6.56, 18.22], [-5.78, 10.47, 18.4], [-5.78, 14.24, 18.51], [-9.69, 9.09, 18.73], [3.51, 4.96, 18.81], [-0.74, 2.17, 19.05], [3.69, 8.13, 19.22], [1.99, 6.96, 19.55], [0.12, 3.94, 19.76], [-7.99, 8.78, 19.9], [-5.24, 12.96, 20.08], [-2.15, 7.86, 20.13], [1.78, 2.51, 20.17], [-8.0, 11.66, 20.9], [-3.85, 8.73, 20.98], [-6.98, 14.9, 21.72], [2.29, 4.72, 21.76], [-0.63, 3.5, 21.81], [2.18, 7.78, 21.98], [-5.08, 13.81, 22.13], [-8.7, 8.32, 22.34], [-8.14, 10.31, 22.66], [-6.44, 12.43, 22.92], [0.6, 0.91, 22.96], [3.02, 6.26, 23.14], [0.75, 3.48, 23.4], [-5.78, 10.39, 23.52], [0.48, 5.67, 23.68], [-11.53, 8.41, 24.48], [-4.64, 8.22, 24.56], [-4.99, 15.05, 24.51], [0.3, 8.27, 24.51], [-4.03, 11.45, 24.51], [-6.4, 10.59, 25.49], [-0.26, 6.42, 25.5], [-8.39, 10.0, 26.11], [-6.59, 13.59, 25.84], [-10.88, 9.38, 25.79], [2.05, 6.65, 26.03], [0.75, 4.22, 26.31], [-0.59, 2.68, 26.72], [2.99, 8.48, 26.65], [-4.94, 12.98, 26.91], [-7.74, 8.92, 27.83], [-8.18, 12.3, 26.62], [4.59, 6.72, 27.45], [2.15, 5.18, 27.62], [-4.77, 3.89, 6.87], [-4.18, 6.09, 7.18], [-6.55, 4.74, 7.48], [-3.92, 12.06, 7.57], [-6.65, 8.01, 7.71], [-2.14, 5.68, 8.01], [0.04, 8.46, 8.07], [0.57, 10.46, 8.22], [-3.51, 4.15, 8.66], [-2.21, 9.15, 8.83], [-5.8, 6.45, 8.7], [-2.3, 11.77, 8.81], [-2.68, 2.1, 9.17], [-2.42, 13.93, 9.34], [-2.88, 8.31, 10.2], [4.12, 8.33, 10.23], [-5.3, 14.83, 10.1], [0.44, 8.29, 10.17], [-4.05, 11.46, 10.27], [2.17, 10.64, 11.04], [-8.68, 6.32, 11.26], [0.05, 10.12, 11.35], [-3.87, 4.93, 11.59], [-2.29, 9.0, 11.71], [-6.58, 6.31, 11.87], [-2.17, 12.3, 12.1], [-3.85, 11.08, 12.39], [-5.72, 8.07, 12.61], [-2.15, 4.65, 12.75], [0.59, 8.83, 12.93], [-5.07, 3.74, 12.98], [-4.06, 6.64, 13.02], [-5.08, 15.79, 13.75], [-0.93, 12.86, 13.83], [-1.14, 10.77, 14.57], [-0.63, 0.59, 14.61], [-6.47, 7.63, 14.66], [-3.65, 11.91, 14.83], [0.76, 9.68, 14.98], [-2.86, 4.19, 15.19], [-2.33, 6.19, 15.51], [-0.63, 8.29, 15.69], [-5.25, 4.96, 15.92], [-2.8, 10.41, 16.01], [-5.08, 7.55, 16.22], [-8.64, 6.29, 16.34], [3.51, 9.75, 16.51], [-5.84, 4.13, 17.37], [-1.77, 12.39, 17.37], [0.59, 10.71, 17.37], [-2.41, 4.13, 17.37], [-6.98, 7.36, 17.37], [-3.65, 14.82, 18.22], [-2.86, 2.21, 18.4], [-2.86, 5.98, 18.51], [-0.93, 9.09, 18.73], [-5.25, 4.96, 18.81], [-3.65, 10.43, 19.05], [-5.07, 8.13, 19.22], [-6.77, 6.96, 19.55], [-2.8, 12.2, 19.76], [0.77, 8.78, 19.9], [-2.33, 4.71, 20.08], [-10.91, 7.86, 20.13], [-1.14, 10.77, 20.17], [0.76, 11.66, 20.9], [4.91, 8.73, 20.98], [-4.06, 6.64, 21.72], [-6.47, 4.72, 21.76], [-3.55, 11.76, 21.81], [-6.57, 7.78, 21.98], [-2.16, 5.55, 22.13], [0.06, 8.32, 22.34], [0.63, 10.31, 22.68], [-3.54, 4.17, 22.91], [-2.35, 9.09, 22.97], [-5.69, 6.28, 23.16], [-2.16, 11.69, 23.34], [-2.74, 2.21, 23.44], [-2.33, 13.85, 23.74], [-2.88, 8.29, 24.46], [4.23, 8.25, 24.59], [-2.27, 6.62, 24.41], [-8.13, 8.25, 24.61], [-1.13, 3.23, 24.62], [2.23, 10.31, 25.34], [-8.75, 6.41, 25.58], [-0.09, 10.11, 25.53], [-3.77, 4.62, 26.35], [-2.23, 9.23, 25.79], [-6.51, 6.17, 26.49], [-2.17, 12.17, 26.58], [-3.99, 11.11, 26.6], [-5.27, 7.84, 26.98], [-2.13, 4.2, 27.55], [0.71, 9.02, 27.17], [0.61, 11.7, 27.71], [-3.71, 6.5, 27.18], [-1.15, 13.11, 28.22], [0.21, 3.08, 50.73], [-7.83, 7.65, 49.95], [-5.92, 14.5, 49.91], [-7.3, 12.61, 50.54], [-4.66, 10.75, 48.39], [0.76, 1.86, 48.44], [-7.0, 11.48, 48.38], [-8.39, 9.45, 48.19], [-7.56, 12.8, 46.34], [-4.06, 9.4, 46.21], [-7.97, 8.02, 46.21], [0.41, 3.21, 46.17], [-8.52, 9.38, 44.24], [-6.98, 11.49, 44.15], [0.8, 1.85, 44.15], [-4.46, 10.81, 44.06], [0.25, 3.2, 42.16], [1.79, 5.3, 42.07], [-4.05, 9.42, 42.06], [-7.37, 12.88, 41.97], [-4.6, 10.77, 40.07], [0.83, 1.87, 39.98], [-6.95, 11.49, 39.98], [-8.32, 9.45, 39.89], [-7.51, 12.84, 37.99], [-4.02, 9.44, 37.9], [1.82, 5.3, 37.89], [0.45, 3.26, 37.8], [-8.46, 9.41, 35.9], [-6.92, 11.51, 35.81], [0.86, 1.87, 35.81], [5.33, 8.08, 35.72], [0.26, 3.16, 33.8], [-7.87, 8.06, 33.73], [-3.91, 9.44, 33.77], [-7.34, 12.94, 33.71], [-4.45, 10.95, 31.9], [0.84, 1.72, 31.67], [-6.85, 11.46, 31.83], [-8.29, 9.5, 31.6], [-7.33, 12.38, 29.68], [-6.07, 14.63, 29.32], [-7.88, 8.31, 29.47], [0.53, 3.24, 29.56], [-1.73, 8.59, 50.73], [1.91, 4.9, 49.95], [-2.03, 3.49, 49.91], [2.43, 9.86, 50.54], [5.07, 7.99, 48.39], [-1.19, 7.37, 48.44], [2.73, 8.73, 48.38], [1.34, 6.7, 48.19], [2.18, 10.05, 46.34], [-6.0, 14.91, 46.21], [1.76, 5.27, 46.21], [-1.54, 8.71, 46.17], [1.21, 6.63, 44.24], [2.75, 8.74, 44.15], [-1.14, 7.35, 44.15], [5.27, 8.06, 44.06], [-1.7, 8.7, 42.16], [-0.15, 10.81, 42.07], [-5.99, 14.93, 42.06], [2.37, 10.13, 41.97], [5.13, 8.02, 40.07], [-1.11, 7.37, 39.98], [2.78, 8.74, 39.98], [1.41, 6.7, 39.89], [2.23, 10.09, 37.99], [-5.96, 14.94, 37.9], [-0.13, 10.81, 37.89], [-1.5, 8.77, 37.8], [1.27, 6.65, 35.9], [2.81, 8.76, 35.81], [-1.09, 7.37, 35.81], [-2.46, 5.33, 35.72], [-1.58, 8.69, 33.77], [1.79, 5.27, 33.78], [-5.91, 14.94, 33.72], [2.4, 10.17, 33.63], [5.23, 7.83, 31.62], [-1.09, 7.51, 31.43], [2.96, 8.69, 31.72], [1.44, 6.76, 31.64], [2.72, 9.67, 29.55], [-2.07, 3.79, 29.69], [2.18, 4.78, 30.5], [-1.48, 8.65, 29.08], [-3.68, 14.09, 50.73], [-0.04, 10.4, 49.95], [-3.98, 8.99, 49.91], [-5.36, 7.1, 50.54], [-2.71, 5.24, 48.39], [-3.13, 12.87, 48.44], [-5.06, 5.98, 48.38], [-0.6, 12.2, 48.19], [-5.61, 7.3, 46.34], [-2.11, 3.9, 46.21], [-0.18, 10.77, 46.21], [-3.48, 14.21, 46.17], [-0.74, 12.14, 44.24], [-5.03, 5.98, 44.15], [-3.09, 12.86, 44.15], [-2.51, 5.31, 44.06], [-3.64, 14.21, 42.16], [-7.94, 8.05, 42.07], [-2.1, 3.92, 42.06], [-5.42, 7.38, 41.97], [-2.65, 5.27, 40.07], [-3.06, 12.88, 39.98], [-5.01, 5.99, 39.98], [-0.54, 12.2, 39.89], [-5.56, 7.34, 37.99], [-2.07, 3.94, 37.9], [-7.91, 8.06, 37.89], [-3.44, 14.27, 37.8], [-0.68, 12.16, 35.9], [-4.98, 6.01, 35.81], [-3.03, 12.88, 35.81], [-4.4, 10.83, 35.72], [-3.58, 14.23, 33.85], [-0.15, 10.9, 33.61], [-2.07, 3.96, 33.69], [-5.33, 7.43, 33.65], [-2.62, 5.35, 31.69], [-2.91, 13.11, 31.59], [-5.02, 5.95, 31.69], [-0.47, 12.19, 31.36], [-5.61, 7.4, 29.78], [-3.74, 9.24, 30.13], [0.56, 10.11, 28.6], [-3.45, 14.55, 29.41]], "relaxed_positions_A": [[-7.69, 12.15, 6.87], [-7.1, 14.34, 7.18], [2.21, 4.74, 7.48], [-1.0, 3.81, 7.57], [2.11, 8.01, 7.71], [-5.06, 13.93, 8.01], [-8.72, 8.46, 8.07], [-8.19, 10.46, 8.22], [-6.43, 12.4, 8.66], [-10.96, 9.15, 8.83], [2.96, 6.45, 8.7], [0.62, 3.51, 8.81], [-5.6, 10.36, 9.17], [0.5, 5.67, 9.34], [-11.63, 8.31, 10.2], [-4.63, 8.33, 10.23], [-2.38, 6.57, 10.1], [-8.31, 8.29, 10.17], [-1.13, 3.2, 10.27], [-6.59, 10.64, 11.04], [0.08, 6.32, 11.26], [-8.7, 10.12, 11.35], [-6.79, 13.19, 11.59], [-11.04, 9.0, 11.71], [2.17, 6.31, 11.87], [0.75, 4.04, 12.1], [-0.93, 2.83, 12.39], [3.04, 8.07, 12.61], [-5.07, 12.91, 12.75], [-8.16, 8.83, 12.93], [-7.99, 11.99, 12.98], [-6.98, 14.9, 13.02], [-2.16, 7.54, 13.75], [1.99, 4.6, 13.83], [1.78, 2.51, 14.57], [-3.55, 8.85, 14.61], [2.29, 7.63, 14.66], [-0.74, 3.65, 14.83], [-8.0, 9.68, 14.98], [-5.78, 12.45, 15.19], [-5.24, 14.44, 15.51], [-9.38, 8.29, 15.69], [-8.17, 13.22, 15.92], [0.12, 2.15, 16.01], [3.67, 7.55, 16.22], [0.12, 6.29, 16.34], [-5.24, 9.75, 16.51], [-8.76, 12.39, 17.37], [1.15, 4.13, 17.37], [-8.17, 10.71, 17.37], [-5.33, 12.39, 17.37], [1.78, 7.36, 17.37], [-0.74, 6.56, 18.22], [-5.78, 10.47, 18.4], [-5.78, 14.24, 18.51], [-9.69, 9.09, 18.73], [3.51, 4.96, 18.81], [-0.74, 2.17, 19.05], [3.69, 8.13, 19.22], [1.99, 6.96, 19.55], [0.12, 3.94, 19.76], [-7.99, 8.78, 19.9], [-5.24, 12.96, 20.08], [-2.15, 7.86, 20.13], [1.78, 2.51, 20.17], [-8.0, 11.66, 20.9], [-3.85, 8.73, 20.98], [-6.98, 14.9, 21.72], [2.29, 4.72, 21.76], [-0.63, 3.5, 21.81], [2.18, 7.78, 21.98], [-5.08, 13.81, 22.13], [-8.7, 8.32, 22.34], [-8.14, 10.3, 22.65], [-6.45, 12.43, 22.89], [0.6, 0.91, 22.93], [3.02, 6.27, 23.14], [0.75, 3.49, 23.41], [-5.78, 10.39, 23.5], [0.46, 5.67, 23.66], [-11.54, 8.41, 24.45], [-4.65, 8.23, 24.47], [-5.0, 15.04, 24.48], [0.28, 8.27, 24.5], [-4.04, 11.44, 24.49], [-6.41, 10.6, 25.47], [-0.25, 6.42, 25.5], [-8.39, 10.02, 26.1], [-6.6, 13.58, 25.83], [-10.89, 9.35, 25.77], [2.05, 6.64, 25.98], [0.75, 4.21, 26.25], [-0.59, 2.69, 26.73], [2.99, 8.46, 26.61], [-4.93, 12.98, 26.86], [-7.73, 8.92, 27.81], [-8.17, 12.28, 26.62], [4.57, 6.72, 27.42], [2.13, 5.18, 27.62], [-4.77, 3.89, 6.87], [-4.18, 6.09, 7.18], [-6.55, 4.74, 7.48], [-3.92, 12.06, 7.57], [-6.65, 8.01, 7.71], [-2.14, 5.68, 8.01], [0.04, 8.46, 8.07], [0.57, 10.46, 8.22], [-3.51, 4.15, 8.66], [-2.21, 9.15, 8.83], [-5.8, 6.45, 8.7], [-2.3, 11.77, 8.81], [-2.68, 2.1, 9.17], [-2.42, 13.93, 9.34], [-2.88, 8.31, 10.2], [4.12, 8.33, 10.23], [-5.3, 14.83, 10.1], [0.44, 8.29, 10.17], [-4.05, 11.46, 10.27], [2.17, 10.64, 11.04], [-8.68, 6.32, 11.26], [0.05, 10.12, 11.35], [-3.87, 4.93, 11.59], [-2.29, 9.0, 11.71], [-6.58, 6.31, 11.87], [-2.17, 12.3, 12.1], [-3.85, 11.08, 12.39], [-5.72, 8.07, 12.61], [-2.15, 4.65, 12.75], [0.59, 8.83, 12.93], [-5.07, 3.74, 12.98], [-4.06, 6.64, 13.02], [-5.08, 15.79, 13.75], [-0.93, 12.86, 13.83], [-1.14, 10.77, 14.57], [-0.63, 0.59, 14.61], [-6.47, 7.63, 14.66], [-3.65, 11.91, 14.83], [0.76, 9.68, 14.98], [-2.86, 4.19, 15.19], [-2.33, 6.19, 15.51], [-0.63, 8.29, 15.69], [-5.25, 4.96, 15.92], [-2.8, 10.41, 16.01], [-5.08, 7.55, 16.22], [-8.64, 6.29, 16.34], [3.51, 9.75, 16.51], [-5.84, 4.13, 17.37], [-1.77, 12.39, 17.37], [0.59, 10.71, 17.37], [-2.41, 4.13, 17.37], [-6.98, 7.36, 17.37], [-3.65, 14.82, 18.22], [-2.86, 2.21, 18.4], [-2.86, 5.98, 18.51], [-0.93, 9.09, 18.73], [-5.25, 4.96, 18.81], [-3.65, 10.43, 19.05], [-5.07, 8.13, 19.22], [-6.77, 6.96, 19.55], [-2.8, 12.2, 19.76], [0.77, 8.78, 19.9], [-2.33, 4.71, 20.08], [-10.91, 7.86, 20.13], [-1.14, 10.77, 20.17], [0.76, 11.66, 20.9], [4.91, 8.73, 20.98], [-4.06, 6.64, 21.72], [-6.47, 4.72, 21.76], [-3.55, 11.76, 21.81], [-6.57, 7.78, 21.98], [-2.16, 5.55, 22.13], [0.06, 8.32, 22.34], [0.63, 10.31, 22.67], [-3.54, 4.16, 22.88], [-2.34, 9.06, 22.94], [-5.69, 6.3, 23.17], [-2.15, 11.7, 23.34], [-2.74, 2.21, 23.42], [-2.34, 13.84, 23.74], [-2.89, 8.28, 24.43], [4.22, 8.25, 24.53], [-2.3, 6.61, 24.41], [-8.15, 8.25, 24.58], [-1.14, 3.22, 24.6], [2.22, 10.32, 25.3], [-8.76, 6.42, 25.58], [-0.08, 10.12, 25.52], [-3.73, 4.64, 26.3], [-2.25, 9.25, 25.75], [-6.54, 6.19, 26.47], [-2.17, 12.16, 26.55], [-3.99, 11.11, 26.58], [-5.3, 7.83, 27.01], [-2.09, 4.25, 27.5], [0.72, 9.01, 27.13], [0.63, 11.68, 27.64], [-3.75, 6.48, 27.18], [-1.14, 13.12, 28.19], [0.23, 3.12, 50.72], [-7.81, 7.68, 49.94], [-5.91, 14.53, 49.91], [-7.29, 12.64, 50.53], [-4.64, 10.78, 48.38], [0.77, 1.89, 48.43], [-6.99, 11.51, 48.37], [-8.37, 9.48, 48.18], [-7.54, 12.84, 46.33], [-4.04, 9.43, 46.2], [-7.95, 8.05, 46.2], [0.42, 3.24, 46.16], [-8.51, 9.42, 44.23], [-6.97, 11.52, 44.14], [0.82, 1.88, 44.14], [-4.45, 10.85, 44.05], [0.26, 3.23, 42.15], [1.81, 5.33, 42.06], [-4.03, 9.45, 42.06], [-7.35, 12.92, 41.97], [-4.59, 10.8, 40.06], [0.85, 1.9, 39.97], [-6.94, 11.52, 39.97], [-8.31, 9.48, 39.88], [-7.49, 12.87, 37.98], [-4.0, 9.47, 37.89], [1.83, 5.34, 37.89], [0.46, 3.29, 37.8], [-8.45, 9.44, 35.89], [-6.91, 11.54, 35.8], [0.88, 1.9, 35.8], [5.34, 8.11, 35.71], [0.27, 3.19, 33.79], [-7.87, 8.08, 33.73], [-3.91, 9.47, 33.76], [-7.34, 12.97, 33.7], [-4.46, 10.97, 31.87], [0.82, 1.73, 31.67], [-6.86, 11.48, 31.82], [-8.3, 9.52, 31.59], [-7.36, 12.39, 29.66], [-6.08, 14.63, 29.32], [-7.89, 8.33, 29.46], [0.54, 3.25, 29.54], [-1.72, 8.62, 50.72], [1.92, 4.93, 49.94], [-2.01, 3.52, 49.91], [2.44, 9.89, 50.53], [5.09, 8.03, 48.38], [-1.17, 7.4, 48.43], [2.74, 8.76, 48.37], [1.36, 6.73, 48.18], [2.19, 10.08, 46.33], [-5.99, 14.94, 46.2], [1.78, 5.3, 46.2], [-1.52, 8.74, 46.16], [1.22, 6.66, 44.23], [2.77, 8.77, 44.14], [-1.13, 7.39, 44.14], [5.28, 8.09, 44.05], [-1.68, 8.73, 42.15], [-0.14, 10.84, 42.06], [-5.98, 14.96, 42.06], [2.38, 10.16, 41.97], [5.14, 8.05, 40.06], [-1.1, 7.4, 39.97], [2.79, 8.77, 39.97], [1.42, 6.73, 39.88], [2.24, 10.12, 37.98], [-5.95, 14.98, 37.89], [-0.11, 10.84, 37.89], [-1.48, 8.8, 37.8], [1.28, 6.68, 35.89], [2.82, 8.79, 35.8], [-1.07, 7.41, 35.8], [-2.44, 5.36, 35.71], [-1.58, 8.72, 33.76], [1.79, 5.32, 33.77], [-5.9, 14.96, 33.72], [2.4, 10.19, 33.61], [5.23, 7.83, 31.61], [-1.12, 7.53, 31.43], [2.95, 8.72, 31.7], [1.42, 6.79, 31.6], [2.76, 9.68, 29.5], [-2.05, 3.82, 29.66], [2.17, 4.77, 30.55], [-1.48, 8.67, 29.05], [-3.66, 14.13, 50.72], [-0.03, 10.43, 49.94], [-3.96, 9.02, 49.91], [-5.34, 7.14, 50.53], [-2.7, 5.27, 48.38], [-3.12, 12.9, 48.43], [-5.04, 6.01, 48.37], [-0.59, 12.23, 48.18], [-5.59, 7.33, 46.33], [-2.1, 3.93, 46.2], [-0.17, 10.81, 46.2], [-3.47, 14.25, 46.16], [-0.72, 12.17, 44.23], [-5.02, 6.02, 44.14], [-3.07, 12.89, 44.14], [-2.5, 5.34, 44.05], [-3.63, 14.24, 42.15], [-7.92, 8.09, 42.06], [-2.09, 3.95, 42.06], [-5.4, 7.41, 41.97], [-2.64, 5.3, 40.06], [-3.04, 12.91, 39.97], [-4.99, 6.02, 39.97], [-0.52, 12.23, 39.88], [-5.54, 7.37, 37.98], [-2.06, 3.97, 37.89], [-7.9, 8.09, 37.89], [-3.43, 14.3, 37.8], [-0.66, 12.19, 35.89], [-4.96, 6.04, 35.8], [-3.02, 12.91, 35.8], [-4.39, 10.87, 35.71], [-3.56, 14.24, 33.83], [-0.14, 10.93, 33.62], [-2.07, 3.98, 33.69], [-5.34, 7.45, 33.63], [-2.63, 5.36, 31.67], [-2.89, 13.13, 31.56], [-5.03, 5.94, 31.69], [-0.46, 12.16, 31.32], [-5.62, 7.44, 29.79], [-3.74, 9.28, 30.09], [0.59, 10.11, 28.57], [-3.44, 14.55, 29.35]], "largest_force_eV_per_A": 0.049}, "notes_on_the_results": {"warnings": ["Bi₁₂GeO₂₀'s bare levels, and so the dipole, are those of its partly filled plane, and may be far from a real surface's. So may the line-up, where the crystals hardly bond.", "The joined cell has rearranged, moving an atom of Al in AlInAs₂ by 1.4 Å, and another search could end elsewhere.", "The comparison with measurements had no search of the whole zone, and took every spin–orbit shift from r²SCAN, so it doesn't test how the edges of Bi₁₂GeO₂₀ are found here."]}, "run_times": ["structure search with the learned potential PET-MAD and D3 (330 atoms): 1,349 s on 16 vCPUs (AMD EPYC).", "r²SCAN+rVV10 potentials and edges of a bulk crystal in our DFT code, 2 runs (4 to 33 atoms): 4 to 10 s each on 16 vCPUs (AMD EPYC).", "HSE06 band edges of a bulk crystal in our DFT code (33 atoms): 19 s on 60 vCPUs (AMD EPYC).", "HSE06 band edges of a bulk crystal in our DFT code (4 atoms): 7 s on 16 vCPUs (AMD EPYC).", "r²SCAN+rVV10 relaxation of a slab in our DFT code (330 atoms): 3,177 s on 60 vCPUs (Intel Xeon).", "r²SCAN+rVV10 single point of a slab in our DFT code (330 atoms): 648 s on 60 vCPUs (Intel Xeon).", "r²SCAN+rVV10 relaxation of a slab in our DFT code, 2 runs (132 to 198 atoms): 205 to 328 s each on 16 vCPUs (Intel Xeon).", "r²SCAN+rVV10 single point of a slab in our DFT code, 2 runs (132 to 198 atoms): 91 to 140 s each on 16 vCPUs (AMD EPYC).", "HSE06 band edges of Bi₁₂GeO₂₀, at listed points and over the zone, in our DFT code (33 atoms): 41 s on 16 vCPUs (AMD EPYC).", "HSE06 band edges of Bi₁₂GeO₂₀ over the zone, without and with spin–orbit coupling, each started from r²SCAN, in our DFT code (33 atoms): 782 s on 16 vCPUs (Intel Xeon).", "HSE06 band edges of AlInAs₂, at listed points and over the zone, in our DFT code (4 atoms): 10 s on 16 vCPUs (AMD EPYC)."]}